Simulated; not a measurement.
{"material": "Pm-3m ScF₃(110) on P-3m1 HfS₂(0001)", "family": "junctions of semiconductors and insulators", "design": {"substrate": "HfS2", "film": "ScF3", "fit": 1}, "method": "One abrupt interface between two stoichiometric slabs in vacuum, at 0 K, with the film strained to the substrate. Indices are on the axes of each space group's standard setting. Each crystal was relaxed beforehand in r²SCAN+rVV10 in VASP. The learned potential PET-MAD ranked its faces and endings, and with D3 chose the arrangement, and but for magnetic metals and some other magnets set the film's thinning and inner displacements and each slab's far face, which DFT holds as they are. r²SCAN+rVV10 in our DFT code (PAW, 480 eV, dipole correction) relaxed up to 6 Å on each side of the interface, and the same atoms of each slab alone, for up to three pairs of endings. The values are those of the pair with the highest work of separation less the cost of its two cuts, which is the potential's less what the bare slabs gain in DFT. Band edges are those of the unstrained bulk crystals in HSE06, plus any spin–orbit shift from r²SCAN in VASP, lined up by the atoms' potentials in each slab's middle, and followed to the interface along any field there.", "check_against_measurements": {"summary": "The valence offsets were compared with published measurements on 103 pairs, whatever face was measured, and the conduction offsets on 40, many of them derived from measured gaps. They were 0.91 and 0.93 eV off (root mean square). Half of the valence offsets were within 0.38 eV, but 19 missed by over 1 eV, and the worst by 3.9 eV. Sorted afterwards, those with a face that is said to be made neutral by a partly filled plane, or with a warning of a field, did no better than predicting no change, and those with a gap of over 6 eV were about 1.2 eV off. The work and the dipole are unchecked. About a fifth of the library was added after this comparison: most of its magnets, ordered alloys and semimetals, every crystal of over 24 atoms, and those with Pr, Nd or a noble gas.", "properties": {"valence offset": {"bar": "missed, with a mean error in a change of 0.92 eV, against a bar of 0.35 and 1.76 for predicting no change", "least_change_taken_as_resolved": "0.95 eV"}, "conduction offset": {"bar": "missed, with a mean error in a change of 0.70 eV, against a bar of 0.35 and 1.42 for predicting no change", "least_change_taken_as_resolved": "0.95 eV"}}}, "warnings": ["Nothing tests how far the two crystals would react in time, or whether this interface could be grown. Other faces, endings or oxygen contents can give very different values."], "caution": "Some of these results are doubtful; see the notes after them.", "substrate": {"formula": "HfS2", "space_group": "P-3m1", "lattice_lengths_A": [3.63, 3.63, 5.885], "face": "(0001)", "cells_in_the_ending": 1, "outer_planes_before_relaxing": "S, Hf at 1.4 Å, S at 2.9 Å", "on_the_relaxed_bare_face": "each element's outermost atom lies at a depth of 0.0 Å for S and 1.4 Å for Hf", "hse06_gap_eV": 1.85, "r2scan_rvv10_gap_without_spin_orbit_coupling_eV": 1.33, "spin_orbit_coupling_included": true, "bare_ionisation_energy_eV": 6.81, "bare_electron_affinity_eV": 4.96}, "film": {"formula": "ScF3", "space_group": "Pm-3m", "lattice_lengths_A": [4.032, 4.032, 4.032], "face": "(110)", "cells_in_the_ending": 1, "outer_planes_before_relaxing": "F, ScF at 1.4 Å, F₂ at 2.9 Å (the cut goes through a plane of F₂, and leaves it partly filled, with F)", "on_the_relaxed_bare_face": "each element's outermost atom lies at a depth of 0.0 Å for F and 1.8 Å for Sc", "note": "The lattice lengths are the unstrained crystal's, and the bare levels the strained film's.", "hse06_gap_eV": 8.79, "r2scan_rvv10_gap_without_spin_orbit_coupling_eV": 6.98, "spin_orbit_coupling_included": false, "bare_ionisation_energy_eV": 12.94, "bare_electron_affinity_eV": 4.15}, "fit": "5 cells of ScF₃(110) on 10 of HfS₂(0001), with [1-12] along [5-4-10], in 114.1 Å² and 260 atoms; the film is strained by +4.4% and −4.9% in the plane and −0.6% along its normal", "values": {"valence_offset_eV": -5.51, "conduction_offset_eV": 1.44, "work_of_separation_J_per_m2": 0.15, "shortest_distance_across_A": 3.01, "interface_dipole_eV": 0.63, "alignment": "straddling (type I), with the lower conduction edge in HfS₂ and the higher valence edge in HfS₂"}, "standard_errors": {}, "definitions": {"valence_offset_eV": "The film's valence edge less the substrate's.", "conduction_offset_eV": "The film's conduction edge less the substrate's.", "work_of_separation_J_per_m2": "The energy to part the interface into two relaxed slabs, with the film still strained.", "shortest_distance_across_A": "The shortest distance between an atom of the substrate and one of the film.", "interface_dipole_eV": "How far joining raises the film's levels against the substrate's, from where a common vacuum level puts them."}, "search": ["the learned potential PET-MAD, with D3's dispersion, relaxed 32 placings, and has a work of separation of 0.16 J/m² for this one", "HfS₂ ends, before relaxing and in one cell of its face, in S, Hf at 1.4 Å, S at 2.9 Å", "ScF₃ ends, before relaxing and in one cell of its face, in F, ScF at 1.4 Å, F₂ at 2.9 Å (the cut goes through a plane of F₂, and leaves it partly filled, with F)"], "other_endings": [], "bonding": "shortest distance across 3.01 Å (F–S, the film's atom first); contacts within 1.17 times their covalent radii and 0.7 Å of both atoms' shortest: none", "structure": {"cell_A": [[-1.815, 9.431, 0.0], [-10.889, -6.287, 0.0], [0.0, 0.0, 56.0]], "symbols": "S Hf S S Hf S S Hf S S Hf S S Hf S S Hf S S Hf S S Hf S S Hf S S Hf S S Hf S S Hf S S Hf S S Hf S S Hf S S Hf S S Hf S S Hf S S Hf S S Hf S S Hf S S Hf S S Hf S S Hf S S Hf S S Hf S S Hf S S Hf S S Hf S S Hf S S Hf S S Hf S S Hf S S Hf S S Hf S S Hf S S Hf S S Hf S S Hf S S Hf S F Sc F F F Sc F F F Sc F F F Sc F F F Sc F F F Sc F F F Sc F F F Sc F F F Sc F F F Sc F F F Sc F F F Sc F F F Sc F F F Sc F F F Sc F F F Sc F F F Sc F F F Sc F F F Sc F F F Sc F F F Sc F F F Sc F F F Sc F F F Sc F F F Sc F F F Sc F F F Sc F F F Sc F F F Sc F F F Sc F F F Sc F F F Sc F F F Sc F F F Sc F F F Sc F F", "substrate_atoms": 120, "positions_from_the_learned_potential_A": [[-7.26, -2.1, 6.53], [-9.08, -3.16, 7.97], [-9.08, -1.06, 9.4], [-7.26, -2.1, 12.42], [-9.07, -3.14, 13.85], [-9.07, -1.05, 15.29], [-7.26, -2.1, 18.3], [-9.07, -3.14, 19.74], [-9.07, -1.05, 21.17], [-7.27, -2.1, 24.18], [-9.07, -3.14, 25.64], [-9.06, -1.03, 27.04], [-9.08, 1.04, 6.53], [-10.89, -0.01, 7.97], [-10.89, 2.09, 9.4], [-9.07, 1.05, 12.42], [-10.89, -0.0, 13.85], [-10.89, 2.1, 15.29], [-9.07, 1.05, 18.3], [-10.89, -0.0, 19.74], [-10.89, 2.1, 21.17], [-9.08, 1.06, 24.16], [-10.88, 0.0, 25.61], [-10.89, 2.1, 27.04], [-5.45, 7.33, 6.53], [-7.27, 6.27, 7.97], [-5.45, -1.06, 9.4], [-3.63, -2.1, 12.42], [-7.26, 6.29, 13.85], [-5.44, -1.05, 15.29], [-3.63, -2.1, 18.3], [-7.26, 6.29, 19.74], [-5.44, -1.05, 21.17], [-5.43, 7.34, 24.18], [-5.44, -3.13, 25.62], [-5.45, -1.03, 27.01], [-5.45, 1.04, 6.53], [-7.27, -0.01, 7.97], [-7.26, 2.09, 9.4], [-5.44, 1.05, 12.42], [-7.26, -0.0, 13.85], [-7.26, 2.1, 15.29], [-5.44, 1.05, 18.3], [-7.26, -0.0, 19.74], [-7.26, 2.1, 21.17], [-5.43, 1.05, 24.16], [-7.26, 0.01, 25.6], [-7.25, 2.1, 27.01], [-7.26, 4.18, 6.53], [-9.08, 3.13, 7.97], [-9.08, 5.23, 9.4], [-7.26, 4.19, 12.42], [-9.07, 3.14, 13.85], [-9.07, 5.24, 15.29], [-7.26, 4.19, 18.3], [-9.07, 3.14, 19.74], [-9.07, 5.24, 21.17], [-7.26, 4.21, 24.17], [-9.07, 3.15, 25.62], [-9.06, 5.24, 27.06], [-1.82, 1.04, 6.53], [-3.64, -0.01, 7.97], [-3.63, 2.09, 9.4], [-1.81, 1.05, 12.42], [-3.63, -0.0, 13.85], [-3.63, 2.1, 15.29], [-1.81, 1.05, 18.3], [-3.63, -0.0, 19.74], [-3.63, 2.1, 21.17], [-1.81, 1.07, 24.18], [-3.63, 0.01, 25.62], [-3.64, 2.1, 27.05], [-3.63, 4.18, 6.53], [-5.45, 3.13, 7.97], [-5.45, 5.23, 9.4], [-3.63, 4.19, 12.42], [-5.44, 3.14, 13.85], [-5.44, 5.24, 15.29], [-3.63, 4.19, 18.3], [-5.44, 3.14, 19.74], [-5.44, 5.24, 21.17], [-3.61, 4.2, 24.18], [-5.44, 3.15, 25.61], [-5.44, 5.24, 27.05], [-10.89, 4.18, 6.53], [-1.82, 9.42, 7.97], [-10.89, -4.2, 9.4], [-9.07, -5.24, 12.42], [0.0, 0.0, 13.85], [-10.89, -4.19, 15.29], [-9.07, -5.24, 18.3], [0.0, 0.0, 19.74], [-10.89, -4.19, 21.17], [-9.07, -5.22, 24.18], [-12.7, 3.14, 25.61], [-10.89, -4.2, 27.06], [-10.89, -2.1, 6.53], [-1.82, 3.13, 7.97], [-1.82, 5.23, 9.4], [-10.89, -2.1, 12.42], [-1.81, 3.14, 13.85], [-1.81, 5.24, 15.29], [-10.89, -2.1, 18.3], [-1.81, 3.14, 19.74], [-1.81, 5.24, 21.17], [-10.88, -2.1, 24.19], [-1.82, 3.15, 25.65], [-1.8, 5.26, 27.05], [-1.82, 7.33, 6.53], [-3.64, 6.27, 7.97], [-3.63, 8.38, 9.4], [-1.81, 7.33, 12.42], [-3.63, 6.29, 13.85], [-3.63, 8.38, 15.29], [-1.81, 7.33, 18.3], [-3.63, 6.29, 19.74], [-3.63, 8.38, 21.17], [-1.81, 7.34, 24.18], [-3.63, 6.29, 25.63], [-1.81, -1.04, 27.05], [-8.89, 3.54, 49.47], [-9.3, 3.06, 47.75], [-11.07, 3.95, 47.8], [-6.38, 6.25, 46.42], [-8.27, 4.17, 46.5], [-7.32, 5.23, 45.01], [-7.07, -3.07, 44.97], [-8.33, 4.11, 43.63], [-6.33, 6.31, 43.63], [-9.33, 3.01, 42.22], [-8.97, -5.17, 42.22], [-6.33, 6.31, 40.8], [-8.33, 4.11, 40.8], [-7.33, 5.21, 39.38], [-6.97, -2.97, 39.38], [-8.33, 4.11, 37.97], [-6.33, 6.31, 37.97], [-9.33, 3.01, 36.55], [-8.97, -5.17, 36.55], [-6.33, 6.31, 35.13], [-8.33, 4.11, 35.13], [-7.32, 5.2, 33.77], [-6.7, -2.68, 33.73], [-8.49, 4.54, 32.23], [-6.11, 5.92, 32.3], [-9.34, 3.08, 31.17], [-9.05, -5.14, 30.6], [-8.92, 2.63, 29.44], [-3.08, -1.49, 49.47], [-3.5, -1.97, 47.75], [-5.27, -1.08, 47.8], [-0.57, 1.23, 46.42], [-2.46, -0.86, 46.5], [-1.51, 0.2, 45.01], [-3.07, 1.33, 44.97], [-2.52, -0.92, 43.63], [-0.53, 1.28, 43.63], [-3.52, -2.02, 42.22], [-4.97, -0.77, 42.22], [-0.53, 1.28, 40.8], [-2.52, -0.92, 40.8], [-1.52, 0.18, 39.38], [-2.98, 1.43, 39.38], [-2.52, -0.92, 37.97], [-0.53, 1.28, 37.97], [-3.52, -2.02, 36.55], [-4.97, -0.77, 36.55], [-0.53, 1.28, 35.13], [-2.52, -0.92, 35.13], [-1.51, 0.19, 33.76], [-2.83, 1.62, 33.72], [-2.56, -0.67, 32.24], [-0.37, 0.91, 32.25], [-5.35, 7.38, 31.19], [-5.2, -1.02, 31.67], [-3.9, -1.96, 29.4], [-9.98, -3.38, 49.47], [-10.39, -3.86, 47.75], [-1.27, 3.32, 47.8], [-7.47, -0.66, 46.42], [-9.36, -2.75, 46.5], [-8.41, -1.69, 45.01], [-9.97, -0.55, 44.97], [-9.42, -2.81, 43.63], [-7.42, -0.61, 43.63], [-10.42, -3.91, 42.22], [-0.98, 3.63, 42.22], [-7.42, -0.61, 40.8], [-9.42, -2.81, 40.8], [-8.42, -1.71, 39.38], [-9.87, -0.45, 39.38], [-9.42, -2.81, 37.97], [-7.42, -0.61, 37.97], [-10.42, -3.91, 36.55], [-0.98, 3.63, 36.55], [-7.42, -0.61, 35.13], [-9.42, -2.81, 35.13], [-8.4, -1.73, 33.8], [-9.89, -0.48, 33.83], [-9.19, -3.06, 32.49], [-7.84, -0.73, 32.13], [-10.44, -3.83, 31.21], [-1.17, 3.39, 31.99], [-10.55, -2.67, 29.77], [-5.98, 1.02, 49.47], [-6.4, 0.54, 47.75], [-8.17, 1.44, 47.8], [-3.48, 3.74, 46.42], [-5.36, 1.65, 46.5], [-4.42, 2.71, 45.01], [-5.98, 3.85, 44.97], [-5.43, 1.59, 43.63], [-3.43, 3.79, 43.63], [-6.42, 0.49, 42.22], [-7.88, 1.75, 42.22], [-3.43, 3.79, 40.8], [-5.43, 1.59, 40.8], [-4.43, 2.69, 39.38], [-5.88, 3.95, 39.38], [-5.43, 1.59, 37.97], [-3.43, 3.79, 37.97], [-6.42, 0.49, 36.55], [-7.88, 1.75, 36.55], [-3.43, 3.79, 35.13], [-5.43, 1.59, 35.13], [-4.45, 2.72, 33.79], [-6.17, 3.64, 33.74], [-5.08, 1.63, 32.21], [-3.79, 4.08, 32.46], [-6.47, 0.5, 31.36], [-7.8, 1.94, 31.84], [-6.42, 0.57, 29.53], [-1.99, 5.42, 49.47], [-2.41, 4.95, 47.75], [-4.18, 5.84, 47.8], [-10.37, 1.85, 46.42], [-1.37, 6.06, 46.5], [-11.31, 0.83, 45.01], [-1.98, 8.25, 44.97], [-1.43, 5.99, 43.63], [-10.33, 1.91, 43.63], [-2.43, 4.89, 42.22], [-3.88, 6.15, 42.22], [-10.33, 1.91, 40.8], [-1.43, 5.99, 40.8], [-11.32, 0.81, 39.38], [-1.89, 8.35, 39.38], [-1.43, 5.99, 37.97], [-10.33, 1.91, 37.97], [-2.43, 4.89, 36.55], [-3.88, 6.15, 36.55], [-10.33, 1.91, 35.13], [-1.43, 5.99, 35.13], [-11.34, 0.81, 33.76], [-2.12, 8.09, 33.76], [-12.04, -0.21, 32.14], [-10.55, 2.03, 32.33], [-2.42, 4.78, 31.24], [-3.62, 6.38, 30.94], [-2.69, 3.96, 29.61]], "relaxed_positions_A": [[-7.26, -2.1, 6.53], [-9.08, -3.16, 7.97], [-9.08, -1.06, 9.4], [-7.26, -2.1, 12.42], [-9.07, -3.14, 13.85], [-9.07, -1.05, 15.29], [-7.26, -2.1, 18.3], [-9.07, -3.14, 19.74], [-9.07, -1.05, 21.17], [-7.29, -2.11, 24.17], [-9.08, -3.14, 25.64], [-9.07, -1.04, 27.07], [-9.08, 1.04, 6.53], [-10.89, -0.01, 7.97], [-10.89, 2.09, 9.4], [-9.07, 1.05, 12.42], [-10.89, 0.0, 13.85], [-10.89, 2.1, 15.29], [-9.07, 1.05, 18.3], [-10.89, 0.0, 19.74], [-10.89, 2.1, 21.17], [-9.1, 1.04, 24.18], [-10.9, -0.0, 25.64], [-10.9, 2.1, 27.06], [-5.45, 7.33, 6.53], [-7.27, 6.27, 7.97], [-5.45, -1.06, 9.4], [-3.63, -2.1, 12.42], [-7.26, 6.29, 13.85], [-5.44, -1.05, 15.29], [-3.63, -2.1, 18.3], [-7.26, 6.29, 19.74], [-5.44, -1.05, 21.17], [-5.44, 7.33, 24.18], [-5.45, -3.14, 25.6], [-5.46, -1.05, 27.02], [-5.45, 1.04, 6.53], [-7.27, -0.01, 7.97], [-7.26, 2.09, 9.4], [-5.44, 1.05, 12.42], [-7.26, 0.0, 13.85], [-7.26, 2.1, 15.29], [-5.44, 1.05, 18.3], [-7.26, 0.0, 19.74], [-7.26, 2.1, 21.17], [-5.44, 1.04, 24.15], [-7.26, 0.0, 25.59], [-7.26, 2.1, 27.01], [-7.26, 4.18, 6.53], [-9.08, 3.13, 7.97], [-9.08, 5.23, 9.4], [-7.26, 4.19, 12.42], [-9.07, 3.14, 13.85], [-9.07, 5.24, 15.29], [-7.26, 4.19, 18.3], [-9.07, 3.14, 19.74], [-9.07, 5.24, 21.17], [-7.27, 4.2, 24.16], [-9.08, 3.14, 25.61], [-9.07, 5.24, 27.07], [-1.82, 1.04, 6.53], [-3.64, -0.01, 7.97], [-3.63, 2.09, 9.4], [-1.81, 1.05, 12.42], [-3.63, 0.0, 13.85], [-3.63, 2.1, 15.29], [-1.81, 1.05, 18.3], [-3.63, 0.0, 19.74], [-3.63, 2.1, 21.17], [-1.81, 1.06, 24.2], [-3.64, -0.0, 25.61], [-3.66, 2.08, 27.06], [-3.63, 4.18, 6.53], [-5.45, 3.13, 7.97], [-5.45, 5.23, 9.4], [-3.63, 4.19, 12.42], [-5.44, 3.14, 13.85], [-5.44, 5.24, 15.29], [-3.63, 4.19, 18.3], [-5.44, 3.14, 19.74], [-5.44, 5.24, 21.17], [-3.61, 4.2, 24.2], [-5.46, 3.14, 25.59], [-5.46, 5.23, 27.05], [-10.89, 4.18, 6.53], [-1.82, 9.42, 7.97], [-10.89, -4.2, 9.4], [-9.07, -5.24, 12.42], [0.0, 0.0, 13.85], [-10.89, -4.19, 15.29], [-9.07, -5.24, 18.3], [0.0, 0.0, 19.74], [-10.89, -4.19, 21.17], [-9.09, -5.23, 24.19], [-12.71, 3.13, 25.62], [-10.89, -4.2, 27.11], [-10.89, -2.1, 6.53], [-1.82, 3.13, 7.97], [-1.82, 5.23, 9.4], [-10.89, -2.1, 12.42], [-1.81, 3.14, 13.85], [-1.81, 5.24, 15.29], [-10.89, -2.1, 18.3], [-1.81, 3.14, 19.74], [-1.81, 5.24, 21.17], [-10.91, -2.11, 24.22], [-1.83, 3.14, 25.67], [-1.82, 5.25, 27.1], [-1.82, 7.33, 6.53], [-3.64, 6.27, 7.97], [-3.63, 8.38, 9.4], [-1.81, 7.33, 12.42], [-3.63, 6.29, 13.85], [-3.63, 8.38, 15.29], [-1.81, 7.33, 18.3], [-3.63, 6.29, 19.74], [-3.63, 8.38, 21.17], [-1.83, 7.33, 24.19], [-3.64, 6.28, 25.64], [-1.82, -1.04, 27.06], [-8.84, 3.55, 49.43], [-9.25, 3.08, 47.71], [-11.02, 3.97, 47.76], [-6.33, 6.27, 46.38], [-8.22, 4.19, 46.47], [-7.27, 5.24, 44.97], [-7.01, -3.05, 44.94], [-8.28, 4.12, 43.6], [-6.28, 6.32, 43.6], [-9.28, 3.02, 42.18], [-8.91, -5.15, 42.18], [-6.28, 6.32, 40.76], [-8.28, 4.12, 40.76], [-7.28, 5.22, 39.34], [-6.92, -2.95, 39.34], [-8.28, 4.12, 37.93], [-6.28, 6.32, 37.93], [-9.28, 3.02, 36.51], [-8.91, -5.15, 36.51], [-6.28, 6.32, 35.09], [-8.28, 4.12, 35.09], [-7.27, 5.21, 33.72], [-6.7, -2.72, 33.75], [-8.47, 4.56, 32.22], [-6.05, 5.93, 32.28], [-9.35, 3.15, 31.12], [-9.07, -4.94, 30.66], [-9.03, 2.74, 29.38], [-3.03, -1.48, 49.43], [-3.44, -1.95, 47.71], [-5.21, -1.06, 47.76], [-0.52, 1.24, 46.38], [-2.41, -0.84, 46.47], [-1.46, 0.21, 44.97], [-3.02, 1.35, 44.94], [-2.47, -0.91, 43.6], [-0.47, 1.29, 43.6], [-3.47, -2.01, 42.18], [-4.92, -0.75, 42.18], [-0.47, 1.29, 40.76], [-2.47, -0.91, 40.76], [-1.47, 0.19, 39.34], [-2.92, 1.45, 39.34], [-2.47, -0.91, 37.93], [-0.47, 1.29, 37.93], [-3.47, -2.01, 36.51], [-4.92, -0.75, 36.51], [-0.47, 1.29, 35.09], [-2.47, -0.91, 35.09], [-1.47, 0.2, 33.71], [-2.93, 1.48, 33.78], [-2.38, -0.78, 32.2], [-0.3, 0.9, 32.21], [-5.21, 7.31, 31.12], [-5.03, -0.96, 31.61], [-3.81, -1.99, 29.35], [-9.92, -3.36, 49.43], [-10.34, -3.84, 47.71], [-1.22, 3.34, 47.76], [-7.42, -0.64, 46.38], [-9.3, -2.73, 46.47], [-8.36, -1.67, 44.97], [-9.92, -0.54, 44.94], [-9.37, -2.79, 43.6], [-7.37, -0.59, 43.6], [-10.36, -3.89, 42.18], [-0.93, 3.65, 42.18], [-7.37, -0.59, 40.76], [-9.37, -2.79, 40.76], [-8.37, -1.69, 39.34], [-9.82, -0.43, 39.34], [-9.37, -2.79, 37.93], [-7.37, -0.59, 37.93], [-10.36, -3.89, 36.51], [-0.93, 3.65, 36.51], [-7.37, -0.59, 35.09], [-9.37, -2.79, 35.09], [-8.36, -1.7, 33.75], [-9.77, -0.38, 33.84], [-9.3, -2.91, 32.41], [-7.7, -0.72, 32.14], [-10.59, -3.75, 31.23], [-1.26, 3.23, 32.31], [-11.24, -2.25, 30.17], [-5.93, 1.04, 49.43], [-6.35, 0.56, 47.71], [-8.12, 1.46, 47.76], [-3.42, 3.76, 46.38], [-5.31, 1.67, 46.47], [-4.37, 2.73, 44.97], [-5.92, 3.86, 44.94], [-5.37, 1.61, 43.6], [-3.38, 3.81, 43.6], [-6.37, 0.51, 42.18], [-7.82, 1.77, 42.18], [-3.38, 3.81, 40.76], [-5.37, 1.61, 40.76], [-4.38, 2.71, 39.34], [-5.83, 3.97, 39.34], [-5.37, 1.61, 37.93], [-3.38, 3.81, 37.93], [-6.37, 0.51, 36.51], [-7.82, 1.77, 36.51], [-3.38, 3.81, 35.09], [-5.37, 1.61, 35.09], [-4.39, 2.77, 33.71], [-6.15, 3.62, 33.71], [-5.04, 1.72, 32.13], [-3.68, 4.18, 32.5], [-6.39, 0.52, 31.28], [-7.81, 1.94, 31.7], [-6.44, 0.53, 29.47], [-1.94, 5.44, 49.43], [-2.35, 4.96, 47.71], [-4.12, 5.86, 47.76], [-10.32, 1.87, 46.38], [-1.32, 6.07, 46.47], [-11.26, 0.84, 44.97], [-1.93, 8.27, 44.94], [-1.38, 6.01, 43.6], [-10.27, 1.92, 43.6], [-2.38, 4.91, 42.18], [-3.83, 6.17, 42.18], [-10.27, 1.92, 40.76], [-1.38, 6.01, 40.76], [-11.27, 0.82, 39.34], [-1.83, 8.37, 39.34], [-1.38, 6.01, 37.93], [-10.27, 1.92, 37.93], [-2.38, 4.91, 36.51], [-3.83, 6.17, 36.51], [-10.27, 1.92, 35.09], [-1.38, 6.01, 35.09], [-11.3, 0.81, 33.7], [-2.0, 8.19, 33.9], [-12.01, -0.28, 32.2], [-10.56, 2.07, 32.28], [-2.26, 4.62, 31.11], [-3.5, 6.24, 30.83], [-2.97, 3.43, 29.9]], "largest_force_eV_per_A": 0.059}, "notes_on_the_results": {"warnings": ["ScF₃'s bare levels, and so the dipole, are those of its partly filled plane, and may be far from a real surface's. So may the line-up, where the crystals hardly bond.", "The joined cell has rearranged, moving an atom of F in ScF₃ by 3.1 Å, and another search could end elsewhere.", "Alone, the slab of ScF₃ has rearranged, moving an atom of F by 1.8 Å. Its bare levels are that slab's, and the work is measured against it."]}, "run_times": ["structure search with the learned potential PET-MAD and D3 (260 atoms): 720 s on 16 vCPUs (Intel Xeon).", "r²SCAN+rVV10 potentials and edges of a bulk crystal in our DFT code, 2 runs (3 to 4 atoms): 5 to 6 s each on 16 vCPUs (AMD EPYC).", "HSE06 band edges of a bulk crystal in our DFT code, 2 runs (3 to 4 atoms): 5 to 8 s each on 16 vCPUs (AMD EPYC).", "r²SCAN+rVV10 relaxation of a slab in our DFT code, 3 runs (120 to 260 atoms): 42 to 1,301 s each on 16 vCPUs (AMD EPYC, Intel Xeon).", "r²SCAN+rVV10 single point of a slab in our DFT code (260 atoms): 406 s on 60 vCPUs (Intel Xeon).", "r²SCAN+rVV10 single point of a slab in our DFT code, 2 runs (120 to 140 atoms): 57 to 172 s each on 16 vCPUs (AMD EPYC, Intel Xeon)."]}